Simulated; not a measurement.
{"material": "Pm-3m TbMg(110) on Ama2 Sr₂SnS₄(100)", "family": "metals on semiconductors and insulators", "design": {"substrate": "Sr2SnS4", "film": "TbMg", "fit": 1}, "method": "One abrupt interface between two stoichiometric slabs in vacuum, at 0 K, with the film strained to the substrate. Indices are on the axes of each space group's standard setting. Each crystal was relaxed beforehand in r²SCAN+rVV10 in VASP. The learned potential PET-MAD ranked its faces and endings, and with D3 chose the arrangement, and but for magnetic metals and some other magnets set the film's thinning and inner displacements and each slab's far face, which DFT holds as they are. r²SCAN+rVV10 in our DFT code (PAW, 480 eV, dipole correction) relaxed up to 6 Å on each side of the interface, and the same atoms of each slab alone, for up to three pairs of endings. The values are those of the pair with the highest work of separation less the cost of its two cuts, which is the potential's less what the bare slabs gain in DFT. Band edges are those of the unstrained bulk crystals in HSE06, plus any spin–orbit shift from r²SCAN in VASP, lined up by the atoms' potentials in each slab's middle, and followed to the interface along any field there.", "check_against_measurements": {"summary": "The barriers were compared with published measurements on 249 pairs, whatever face was measured and with a pair's two barriers related by its measured gap, and were 0.45 eV off for electrons and 0.53 for holes (root mean square), with the largest misses on wide gaps. Their differences between two substrates under one metal beat predicting none, though for electrons only narrowly without the gaps of over 5 eV, but those between two metals on one substrate didn't: they were 0.44 eV off against 0.38, though 70% of those measured at 0.2 eV or more had the right sign. The works were compared with those of 62 pairs, mostly from liquid drops on ceramics or glass and then raised by 28% (the median by which the solid metals' calculated surface energies exceed their liquids' measured surface tensions), and were 0.76 J/m² too high on average, most of all on nitrides, SiC and diamond, and their differences were worse than predicting none (1.04 against 0.54 J/m²). The dipole is unchecked. Where two metals' barriers were calculated to differ by 0.65 eV or more, the measured difference was typically a third of that, so a ranking of metals is the calculation's, and may not hold in real contacts. The 25 electron barriers that were calculated at 0.6 eV or less, with 1.5 eV or more for holes, were 0.5 eV too low on average. About a fifth of the library was added after this comparison: most of its magnets, ordered alloys and semimetals, every crystal of over 24 atoms, and those with Pr, Nd or a noble gas. Eleven electron barriers with those metals, seven of them Cr's, were then 0.77 eV off, or 0.43 without Cr on BN, which was 2.2 eV too low. Three more were stopped unfinished.", "properties": {"electron barrier": {"bar": "missed, with an error in a change of substrate of 0.63 eV, against a bar of 0.40 and 1.31 for predicting no change", "least_change_taken_as_resolved": "0.65 eV"}, "hole barrier": {"bar": "missed, with an error in a change of substrate of 0.80 eV, against a bar of 0.40 and 1.71 for predicting no change", "least_change_taken_as_resolved": "0.8 eV"}}, "failed": {"a barrier's change between two metals on one substrate": "an error of 0.44 eV, against a bar of 0.40 and 0.38 for predicting no change", "work of separation": "an error in a change of 1.04 J/m², against a bar of 0.45 and 0.54 for predicting no change"}}, "known_limit": "Against measurements of liquid metals on crystals with a gap, this method's works of separation did worse than predicting no change. They are those of ideal, clean faces, and can be many times the measured ones, above all on diamond, SiC and nitrides. Where our DFT code holds a lanthanide's 4f shell in the core, it uses pslibrary's PAW files with an added f projector. That projector was set by agreement with VASP, so a repeat in VASP isn't wholly independent.", "warnings": ["The 4f electrons of Tb are held in the core, as for a trivalent atom, by pslibrary's PAW files with an added f projector that was set by agreement with VASP.", "Nothing tests how far the two crystals would react in time, or whether this interface could be grown. Other faces, endings or oxygen contents can give very different values."], "caution": "Some of these results are doubtful; see the notes after them.", "substrate": {"formula": "Sr2SnS4", "space_group": "Ama2", "lattice_lengths_A": [9.994, 10.327, 7.275], "face": "(100)", "cells_in_the_ending": 2, "outer_planes_before_relaxing": "Sr, S₂ at 0.5 Å, Sr₂Sn₂S₄ at 2.5 Å", "on_the_relaxed_bare_face": "each element's outermost atom lies at a depth of 0.0 Å for Sr, 0.2 Å for S and 2.0 Å for Sn", "hse06_gap_eV": 3.59, "r2scan_rvv10_gap_without_spin_orbit_coupling_eV": 3.03, "spin_orbit_coupling_included": true, "bare_ionisation_energy_eV": 5.59, "bare_electron_affinity_eV": 2.0}, "film": {"formula": "TbMg", "space_group": "Pm-3m", "lattice_lengths_A": [3.788, 3.788, 3.788], "face": "(110)", "cells_in_the_ending": 1, "outer_planes_before_relaxing": "TbMg, TbMg at 2.7 Å", "on_the_relaxed_bare_face": "each element's outermost atom lies at a depth of 0.0 Å for Mg and 0.5 Å for Tb", "note": "The lattice lengths are the unstrained crystal's, and the bare levels the strained film's.", "bare_work_function_eV": 3.87}, "fit": "4 cells of TbMg(110) on 2 of Sr₂SnS₄(100), with [001] along [001], in 75.1 Å² and 96 atoms; the film is strained by −3.6% and −4.0% in the plane and +1.6% along its normal", "values": {"electron_barrier_eV": 0.5, "hole_barrier_eV": 3.08, "work_of_separation_J_per_m2": 2.42, "shortest_distance_across_A": 2.33, "interface_dipole_eV": 1.37}, "standard_errors": {}, "definitions": {"electron_barrier_eV": "The substrate's conduction edge less the Fermi level.", "hole_barrier_eV": "The Fermi level less the substrate's valence edge.", "work_of_separation_J_per_m2": "The energy to part the interface into two relaxed slabs, with the film still strained.", "shortest_distance_across_A": "The shortest distance between an atom of the substrate and one of the film.", "interface_dipole_eV": "How far joining raises the film's levels against the substrate's, from where a common vacuum level puts them."}, "search": ["the learned potential PET-MAD, with D3's dispersion, relaxed 32 placings, and has a work of separation of 2.47 J/m² for this one", "Sr₂SnS₄(100) is made neutral by a partly filled outer plane, and ends, before relaxing and in 2 cells of its face, in Sr, S₂ at 0.5 Å, Sr₂Sn₂S₄ at 2.5 Å", "TbMg ends, before relaxing and in one cell of its face, in TbMg, TbMg at 2.7 Å", "the potential has no spin, and was given Y in place of Tb"], "other_endings": [], "bonding": "shortest distance across 2.33 Å (Mg–S, the film's atom first); contacts within 1.17 times their covalent radii and 0.7 Å of both atoms' shortest: Mg–S 5.3 per nm² at 2.33–2.50 Å, Tb–S 16.0 per nm² at 2.57–3.01 Å, Mg–Sn 1.3 per nm² at 2.92 Å, Tb–Sn 2.7 per nm² at 3.20–3.22 Å", "structure": {"cell_A": [[4.19, 5.947, 0.0], [-8.442, 5.947, 0.0], [0.0, 0.0, 44.8]], "symbols": "Sr S S Sr Sn S S Sr Sn S S S S Sr Sr S S Sr Sn S S Sr Sn S S S S Sr Sr S S Sr Sn S S Sr Sn S S S S Sr Sr S S Sr Sn S S Sr Sn S S S S Sr Tb Mg Tb Mg Tb Mg Tb Mg Tb Mg Tb Mg Tb Mg Tb Mg Tb Mg Tb Mg Tb Mg Tb Mg Tb Mg Tb Mg Tb Mg Tb Mg Tb Mg Tb Mg Tb Mg Tb Mg", "substrate_atoms": 56, "positions_from_the_learned_potential_A": [[-4.18, 11.74, 6.63], [-5.47, 6.17, 6.92], [1.4, 6.45, 6.81], [0.52, 4.48, 8.88], [-4.41, 7.52, 8.6], [0.22, 1.63, 8.75], [-4.81, 9.91, 8.73], [-5.49, 4.1, 9.13], [-2.21, 1.81, 8.73], [-2.03, 7.35, 8.47], [-2.57, 4.15, 8.7], [-5.09, 6.59, 10.74], [1.19, 6.66, 10.73], [0.01, 0.02, 11.2], [-2.13, 6.02, 11.17], [-0.51, 3.34, 11.76], [-2.63, 9.28, 11.76], [-4.58, 8.02, 13.71], [0.32, 4.46, 13.71], [-7.08, 6.63, 13.71], [2.67, 4.9, 13.71], [-2.45, 2.07, 13.71], [-5.99, 4.46, 13.71], [-0.76, 6.63, 13.71], [-3.64, 4.9, 13.71], [-0.51, 3.34, 15.66], [-2.63, 9.28, 15.66], [4.19, 5.94, 16.21], [-2.13, 5.94, 16.21], [-5.13, 6.59, 16.76], [1.19, 6.59, 16.76], [0.65, 4.34, 18.71], [-4.35, 7.75, 18.71], [0.18, 1.51, 18.71], [-4.73, 10.11, 18.71], [-5.66, 4.34, 18.71], [-2.22, 1.81, 18.71], [-1.94, 7.46, 18.71], [-2.61, 4.17, 18.71], [-4.97, 6.77, 20.81], [1.23, 6.54, 20.71], [-7.78, 6.72, 21.46], [-1.85, 5.83, 21.16], [-0.25, 3.47, 21.63], [-2.67, 9.66, 21.94], [2.64, 3.96, 21.85], [-0.42, 5.82, 24.97], [-6.16, 8.31, 24.2], [3.47, 5.88, 23.94], [-2.53, 2.24, 23.18], [-5.94, 4.92, 24.04], [-0.62, 8.56, 25.18], [-3.48, 5.02, 23.51], [-1.33, 2.96, 25.79], [-3.68, 9.02, 26.71], [-3.32, 7.77, 24.1], [-1.56, 7.48, 37.99], [1.6, 7.48, 38.17], [0.54, 5.99, 35.44], [-0.52, 8.96, 35.33], [-1.58, 7.48, 32.67], [1.58, 7.48, 32.67], [0.57, 6.0, 30.07], [-0.43, 9.14, 29.74], [-1.62, 7.46, 27.43], [1.6, 7.25, 27.3], [2.66, 4.5, 37.99], [-2.62, 10.45, 38.17], [-3.68, 8.96, 35.44], [3.7, 5.99, 35.33], [2.65, 4.51, 32.67], [-2.64, 10.46, 32.67], [-3.69, 9.0, 29.93], [3.73, 6.02, 29.18], [2.59, 4.39, 26.01], [-6.46, 4.8, 27.55], [-3.65, 4.5, 37.99], [-0.5, 4.5, 38.17], [-1.56, 3.01, 35.44], [-2.62, 5.99, 35.33], [-3.67, 4.51, 32.67], [-0.51, 4.51, 32.67], [-1.52, 2.96, 30.05], [-2.74, 5.84, 29.81], [-3.33, 4.55, 26.38], [-0.26, 4.48, 27.52], [0.57, 1.53, 37.99], [-4.72, 7.48, 38.17], [-5.78, 5.99, 35.44], [1.61, 3.02, 35.33], [0.55, 1.53, 32.67], [-4.73, 7.48, 32.67], [-5.86, 6.05, 30.19], [1.59, 2.98, 29.34], [0.62, 1.25, 25.89], [-4.93, 7.15, 27.57]], "relaxed_positions_A": [[-4.18, 11.74, 6.63], [-5.47, 6.17, 6.92], [1.4, 6.45, 6.81], [0.52, 4.48, 8.88], [-4.41, 7.52, 8.6], [0.22, 1.63, 8.75], [-4.81, 9.91, 8.73], [-5.49, 4.1, 9.13], [-2.21, 1.81, 8.73], [-2.03, 7.35, 8.47], [-2.57, 4.15, 8.7], [-5.09, 6.59, 10.74], [1.19, 6.66, 10.73], [0.01, 0.02, 11.2], [-2.13, 6.02, 11.17], [-0.51, 3.34, 11.76], [-2.63, 9.28, 11.76], [-4.58, 8.02, 13.71], [0.32, 4.46, 13.71], [-7.08, 6.63, 13.71], [2.67, 4.9, 13.71], [-2.45, 2.07, 13.71], [-5.99, 4.46, 13.71], [-0.76, 6.63, 13.71], [-3.64, 4.9, 13.71], [-0.51, 3.34, 15.66], [-2.63, 9.28, 15.66], [4.19, 5.94, 16.21], [-2.13, 5.94, 16.21], [-5.13, 6.59, 16.76], [1.19, 6.59, 16.76], [0.65, 4.34, 18.71], [-4.35, 7.75, 18.71], [0.18, 1.51, 18.71], [-4.73, 10.11, 18.71], [-5.66, 4.34, 18.71], [-2.22, 1.81, 18.71], [-1.94, 7.46, 18.71], [-2.61, 4.17, 18.71], [-5.06, 6.73, 20.76], [1.26, 6.53, 20.69], [-7.93, 6.61, 21.4], [-1.84, 5.89, 21.22], [-0.24, 3.45, 21.61], [-2.63, 9.53, 21.89], [2.65, 3.81, 21.93], [-0.31, 5.8, 24.99], [-5.91, 8.51, 24.43], [3.33, 5.9, 23.93], [-2.54, 2.29, 23.2], [-6.01, 5.21, 23.78], [-0.45, 8.42, 25.38], [-3.48, 5.09, 23.56], [-1.26, 2.95, 25.79], [-3.58, 8.83, 26.93], [-3.09, 7.89, 24.23], [-1.48, 7.41, 38.09], [1.68, 7.41, 38.27], [0.62, 5.92, 35.54], [-0.44, 8.89, 35.43], [-1.49, 7.41, 32.77], [1.66, 7.41, 32.77], [0.69, 5.92, 30.12], [-0.37, 9.05, 29.88], [-1.49, 7.36, 27.55], [1.7, 7.35, 27.32], [2.74, 4.43, 38.09], [-2.54, 10.38, 38.27], [-3.6, 8.89, 35.54], [3.78, 5.92, 35.43], [2.73, 4.44, 32.77], [-2.56, 10.39, 32.77], [-3.63, 8.99, 29.93], [3.84, 6.03, 29.11], [2.82, 4.45, 26.25], [-6.43, 4.75, 27.4], [-3.57, 4.43, 38.09], [-0.41, 4.43, 38.27], [-1.48, 2.94, 35.54], [-2.53, 5.92, 35.43], [-3.59, 4.44, 32.77], [-0.43, 4.44, 32.77], [-1.47, 2.94, 30.13], [-2.67, 5.82, 29.95], [-3.3, 4.57, 26.3], [-0.18, 4.36, 27.53], [0.65, 1.46, 38.09], [-4.64, 7.41, 38.27], [-5.7, 5.92, 35.54], [1.69, 2.95, 35.43], [0.63, 1.46, 32.77], [-4.65, 7.41, 32.77], [-5.79, 5.94, 30.26], [1.66, 2.92, 29.39], [0.73, 1.22, 25.67], [-4.96, 7.1, 27.65]], "largest_force_eV_per_A": 0.054}, "notes_on_the_results": {"warnings": ["Sr₂SnS₄'s bare levels, and so the dipole, are those of its partly filled plane, and may be far from a real surface's. So may the line-up, where the crystals hardly bond.", "The joined cell has rearranged, moving an atom of Sr in Sr₂SnS₄ by 2.9 Å and an atom of Tb in TbMg by 1.7 Å, and another search could end elsewhere.", "The crystals have begun to react or mix, and the values include that. These atoms have lost at least half of their shortest bonds to their own crystal, and are bonded to the other: 1 Sn of Sr₂SnS₄ (from S to Mg), 2 S of Sr₂SnS₄ (from Sn to Tb), 1 Sn of Sr₂SnS₄ (from S to Tb) and 1 S of Sr₂SnS₄ (from Sn to Mg)."]}, "run_times": ["structure search with the learned potential PET-MAD and D3 (96 atoms): 195 s on 16 vCPUs (AMD EPYC).", "r²SCAN+rVV10 potentials and edges of a bulk crystal in our DFT code (14 atoms): 10 s on 16 vCPUs (AMD EPYC).", "HSE06 band edges of a bulk crystal in our DFT code (14 atoms): 14 s on 16 vCPUs (AMD EPYC).", "r²SCAN+rVV10 relaxation of a slab in our DFT code, 3 runs (40 to 96 atoms): 52 to 278 s each on 16 vCPUs (AMD EPYC, Intel Xeon).", "r²SCAN+rVV10 single point of a slab in our DFT code, 3 runs (40 to 96 atoms): 61 to 464 s each on 16 vCPUs (AMD EPYC, Intel Xeon)."]}